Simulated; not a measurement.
{"property": "nucleation of a metal on a surface: a small cluster, flat against heaped", "metal": "Ta", "atoms": 2, "substrate": "a free monolayer of MoS₂, with one top S in 16 missing", "series": ["Ta clusters on a free monolayer of MoS₂, with one top S in 16 missing, by the number of atoms", "Clusters of 2 atoms on a free monolayer of MoS₂, with one top S in 16 missing, by the metal", "Clusters of 2 Ta atoms, by the substrate"], "slab": "The sheet has the bulk crystal's lattice, and one atom is held so that it can't drift. Its cell has 47 atoms.", "method": "Plane-wave PAW DFT, with a dipole correction, a 2×2 k-mesh and 0.03 eV of Gaussian smearing, from which the energies are extrapolated to none. r²SCAN+rVV10 (cutoff 450 eV) chose the structures. PBEsol (420 eV) and rev-vdW-DF2 (420 eV) relaxed those again wherever they give a value, with no wider search. All are on r²SCAN+rVV10's lattice. HSE06+D3(BJ) (420 eV) gives single points on r²SCAN+rVV10's structures. In the DFT code each final energy had a search for lower electronic states with collinear spins, which doesn't try every magnetic order. There is no spin–orbit, zero-point or thermal term, and no vibrations were calculated. The free atom is in each method's lowest state, which needn't be the real atom's.", "search": "The learned potentials PET-MAD-S v1.6.0 and PET-OMat-S v1.0.0 (with D3) and a third one relaxed 350 random, grown and altered starts, and any that split or came within 4.3 Å of its periodic image was dropped. r²SCAN+rVV10 at 450 eV on a 1×1 k-mesh shifted off Γ began to relax 14 of their low structures, and went on with 5, of which 3 had the full settings. A potential also chose some of the relaxations' steps, but every structure here ends on DFT's own forces (at most 0.06 eV/Å, or 0.08 in the other relaxed methods).", "definitions": "A cluster is heaped if an atom sits on top of others, or stands over 1.2 Å above one and clearly further from the slab, so an upright one counts. Any other is called flat, and can be tilted, puckered or even three-dimensional. Either may be a saddle. One under which a bond of the slab has parted counts apart, as reacted. Reactions, alloying and defects weren't searched for. But for their difference, the energies are of the lower of flat and heaped, and a positive binding is a gain.", "known_errors": "This method missed our own marks against measurements. In r²SCAN+rVV10, dimers' binding on metals had a median error of 47% (0.09 eV; always guessing the measured median gives 34%), too strong in 6 of 14, with the right sign in 10 of 11 changes over 0.1 eV. Lone atoms' binding, nearly all on metals, had a median error of 26% (0.53 eV; always guessing the measured median gives 15%), too strong in 21 of 26, with the right sign in 48 of 62 changes over 0.1 eV. Whether the flat cluster of six is the lower gave the observed wetting in 50 of 59 pairs, and wrongly said 'wets' in 9 and 'does not wet' in 0, while guessing that metals alone are wetted gets 50. No nitride, silica or passivated face was among these. A search of twice the effort from another seed, on 25 random pairs of this sort, ended over 0.1 eV lower for 8 of 129 structures and as much higher for 1 (by at most 1.2 eV, or 11% of that one's binding against free atoms). It found 6 forms that the first hadn't, and missed 3. With a denser mesh (and a metal one layer thicker) or a wider sheet, the binding per atom of 12 clusters of four against free atoms moved by at most 0.09 eV (2%). Heaped less flat moved by at most 0.11 eV (10% of its mean size), but for one case whose new search missed the lowest heap, by 2.0 eV.", "doubts": ["The lone adatom sits in the cell's one vacancy, so a binding against lone adatoms or smaller clusters sets one cluster on one vacancy against parts that each have their own. It's far weaker than the binding of an atom that arrives over the perfect sheet, and a negative value doesn't mean that the atoms repel.", "Some of these results are doubtful; see the notes after them."], "note": "Its flat form's atoms differ in height by 1.1 Å, so that form isn't a level layer.", "energies_eV": {"heaped less flat, for the whole cluster (positive if flat is lower)": {"r²SCAN+rVV10": 4.35, "PBEsol": 4.57, "rev-vdW-DF2": 4.27, "HSE06+D3(BJ)": 4.59}, "binding per atom, against lone adatoms": {"r²SCAN+rVV10": -0.51, "PBEsol": -0.37, "rev-vdW-DF2": -0.41, "HSE06+D3(BJ)": -0.68}, "binding of the last atom, against a lone adatom": {"r²SCAN+rVV10": -1.02, "PBEsol": -0.74, "rev-vdW-DF2": -0.83, "HSE06+D3(BJ)": -1.35}, "energy per atom over the bulk metal": {"r²SCAN+rVV10": 2.54, "PBEsol": 2.5, "rev-vdW-DF2": 2.47}, "binding per atom, against free atoms": {"r²SCAN+rVV10": 5.77, "PBEsol": 6.43, "rev-vdW-DF2": 5.79, "HSE06+D3(BJ)": 5.96}}, "agreement_on_the_sign": {"heaped less flat, for the whole cluster (positive if flat is lower)": "all 4 methods agree", "binding per atom, against lone adatoms": "all 4 methods agree"}, "reacted_over_the_lowest_intact_in_r²SCAN+rVV10_eV": -0.8, "structures_in_r²SCAN+rVV10": {"surface_cell_ang": [[12.69, 0.0], [-6.35, 10.99]], "flat": {"shape": "a line", "raised_atoms": 0, "distances_between_neighbours_ang": [2.45], "each_atom's_nearest_in_the_slab_ang": ["S 2.64, S 2.64, Mo 2.68, Mo 2.68, Mo 2.98", "S 2.41, S 2.41"], "heights_over_the_clean_slab's_highest_atom_but_H_ang": [0.41, 1.52], "largest_move_of_a_slab_atom_but_H_ang": 0.17, "bader_charge_e": 1.42, "atoms'_Hirshfeld_moments_muB": [0.2, 1.1], "moment_of_the_cell_muB": 2.0, "highest_filled_and_lowest_empty_level_on_the_mesh_from_the_vacuum_eV": [-4.41, -3.85], "binding_within_the_cluster_lifted_off_and_frozen_eV": 3.59, "binding_of_that_frozen_cluster_to_the_slab_eV": 7.94, "distance_to_its_periodic_image_ang": 10.9, "atoms_from_its_middle_ang": ["Ta 0.00 1.09 -0.55", "Ta 0.00 -1.09 0.55"], "nearest_slab_atoms_ang": ["S -1.59 -2.15 -0.91", "S 1.59 -2.15 -0.91", "S 1.54 3.20 -0.96", "S -1.54 3.20 -0.96", "Mo 1.62 1.45 -2.65", "Mo -1.62 1.45 -2.65", "Mo 0.00 -1.20 -2.46", "S 3.09 0.53 -0.98", "S -3.09 0.53 -0.98"]}, "heaped": {"shape": "a line", "raised_atoms": 1, "distances_between_neighbours_ang": [2.39], "each_atom's_nearest_in_the_slab_ang": ["S 3.97", "S 2.31, S 2.33, S 2.34"], "heights_over_the_clean_slab's_highest_atom_but_H_ang": [3.59, 1.21], "largest_move_of_a_slab_atom_but_H_ang": 0.25, "bader_charge_e": 1.21, "atoms'_Hirshfeld_moments_muB": [1.7, 0.1], "moment_of_the_cell_muB": 0.0, "highest_filled_and_lowest_empty_level_on_the_mesh_from_the_vacuum_eV": [-4.16, -3.79], "binding_within_the_cluster_lifted_off_and_frozen_eV": 3.77, "binding_of_that_frozen_cluster_to_the_slab_eV": 3.41, "distance_to_its_periodic_image_ang": 12.7, "atoms_from_its_middle_ang": ["Ta 0.08 0.07 1.19", "Ta -0.08 -0.07 -1.19"], "nearest_slab_atoms_ang": ["S 1.59 1.05 -2.35", "S -0.21 -2.10 -2.33", "S -1.88 0.86 -2.37", "Mo 1.39 -1.02 -3.87", "Mo -0.18 1.72 -3.93", "Mo -1.79 -1.06 -3.90"]}, "reacted": {"shape": "a line", "distances_between_neighbours_ang": [2.62], "each_atom's_nearest_in_the_slab_ang": ["S 2.51, S 2.51, S 2.57, Mo 2.66, Mo 2.71", "S 2.26, S 2.38, S 2.42"], "heights_over_the_clean_slab's_highest_atom_but_H_ang": [0.35, 1.51], "slab_bonds_parted": {"Mo–S": 3}, "largest_move_of_a_slab_atom_but_H_ang": 2.87, "bader_charge_e": 2.42, "atoms'_Hirshfeld_moments_muB": [0.0, 0.5], "moment_of_the_cell_muB": 0.0, "highest_filled_and_lowest_empty_level_on_the_mesh_from_the_vacuum_eV": [-4.91, -4.58], "distance_to_its_periodic_image_ang": 10.8, "atoms_from_its_middle_ang": ["Ta 0.03 1.17 -0.58", "Ta -0.03 -1.17 0.58"], "nearest_slab_atoms_ang": ["S 0.12 0.67 1.88", "S -1.67 -2.03 -0.92", "S 1.61 -2.10 -0.94", "S -1.58 3.08 -0.88", "S 1.56 3.21 -0.91", "Mo 1.68 1.49 -2.64", "Mo -1.71 1.44 -2.64", "Mo -0.03 -1.18 -2.48", "S 3.18 0.56 -0.98"]}}, "states_in_HSE06+D3(BJ)": {"flat": {"moment_of_the_cell_muB": 2.0, "highest_filled_and_lowest_empty_level_on_the_mesh_from_the_vacuum_eV": [-4.5, -3.55]}, "heaped": {"moment_of_the_cell_muB": 0.0, "highest_filled_and_lowest_empty_level_on_the_mesh_from_the_vacuum_eV": [-4.45, -3.5]}, "clean slab": {"band_edges_from_the_vacuum_on_a_3x3_mesh_through_Gamma_eV": [-6.25, -4.62]}, "D3's_part_of_heaped_less_flat_which_can_jump_with_coordination_eV": 0.41}, "lone_adatom": {"binding_against_the_free_atom_eV": {"r²SCAN+rVV10": 6.28, "PBEsol": 6.8, "rev-vdW-DF2": 6.21, "HSE06+D3(BJ)": 6.64}, "in_r²SCAN+rVV10": {"each_atom's_nearest_in_the_slab_ang": ["Mo 2.59, Mo 2.59, S 2.63, S 2.64, Mo 2.90"], "heights_over_the_clean_slab's_highest_atom_but_H_ang": [0.29], "largest_move_of_a_slab_atom_but_H_ang": 0.2, "bader_charge_e": 0.95, "atoms'_Hirshfeld_moments_muB": [0.8], "moment_of_the_cell_muB": 1.0, "highest_filled_and_lowest_empty_level_on_the_mesh_from_the_vacuum_eV": [-4.46, -4.0]}}, "free_atom's_unpaired_electrons": {"r²SCAN+rVV10": 3.0, "PBEsol": 3.0, "rev-vdW-DF2": 3.0, "HSE06+D3(BJ)": 3.0}, "bulk_metal_cohesive_energy_eV": {"r²SCAN+rVV10": 8.31, "PBEsol": 8.93, "rev-vdW-DF2": 8.26}, "clean_slab_in_r²SCAN+rVV10": {"band_edges_from_the_vacuum_on_a_3x3_mesh_through_Gamma_eV": [-6.02, -4.85]}, "notes_on_the_results": {"doubts": ["Only the flat cluster has an atom in the vacancy, so heaped less flat is largely the vacancy's binding, and not a preference of shape.", "With 2 Ta a reacted structure lies lower in r²SCAN+rVV10, so the intact ones that the energies use are only metastable.", "The program questioned the state or energy of the flat cluster in PBEsol (unconfirmed_state) and the flat cluster in rev-vdW-DF2 (unconfirmed_state)."]}, "run_times": ["relaxations with a learned potential, and not DFT, 6 runs (48 to 49 atoms): 1 to 12 s each on one shared H100.", "search for a cluster's structures on the learned potential PET-MAD-S v1.6.0, 2 runs (48 to 49 atoms): 112 to 144 s each on 8 vCPUs (Intel Xeon).", "search for a cluster's structures on the learned potential PET-OMat-S v1.0.0, 2 runs (48 to 49 atoms): 68 to 118 s each on 8 vCPUs (Intel Xeon).", "r²SCAN+rVV10 points of a first look at a cluster, in the DFT code, 6 runs (48 to 49 atoms): 128 to 344 s each on 8 vCPUs (AMD EPYC, Intel Xeon).", "r²SCAN+rVV10 points of a first look at a cluster (first steps chosen on PET-MAD-S v1.6.0, corrected to them), in the DFT code, 6 runs (48 to 49 atoms): 145 to 279 s each on 8 vCPUs (AMD EPYC, AMD EPYC 9755, Intel Xeon).", "r²SCAN+rVV10 points of a first look at a cluster (first steps chosen on PET-OMat-S v1.0.0, corrected to them), in the DFT code, 7 runs (48 to 49 atoms): 119 to 250 s each on 8 vCPUs (AMD EPYC, AMD EPYC 9755, Intel Xeon).", "r²SCAN+rVV10 points that relax a cluster (first steps chosen on PET-MAD-S v1.6.0, corrected to them), in the DFT code, 4 runs (48 to 49 atoms): 40 to 139 s each on 8 vCPUs (AMD EPYC, Intel Xeon).", "r²SCAN+rVV10 points that relax a cluster (first steps chosen on PET-OMat-S v1.0.0, corrected to them), in the DFT code, 2 runs (49 atoms): 274 to 571 s each on 8 vCPUs (AMD EPYC).", "r²SCAN+rVV10 points that relax a cluster, with the search for lower states (first steps chosen on PET-MAD-S v1.6.0, corrected to them), in the DFT code, 3 runs (48 to 49 atoms): 170 to 737 s each on 16 vCPUs (AMD EPYC).", "r²SCAN+rVV10 points that relax a cluster, with the search for lower states (first steps chosen on PET-OMat-S v1.0.0, corrected to them), in the DFT code (49 atoms): 1,503 s on 16 vCPUs (Intel Xeon).", "PBEsol points that relax a cluster, with the search for lower states (first steps chosen on PET-MAD-S v1.6.0, corrected to them), in the DFT code, 2 runs (48 to 49 atoms): 160 to 795 s each on 16 vCPUs (AMD EPYC 9755, Intel Xeon).", "rev-vdW-DF2 points that relax a cluster, with the search for lower states (first steps chosen on PET-MAD-S v1.6.0, corrected to them), in the DFT code, 2 runs (48 to 49 atoms): 171 to 406 s each on 16 vCPUs (AMD EPYC, Intel Xeon).", "HSE06+D3(BJ) single point of a cluster on its slab, with the search for lower states, in the DFT code, 3 runs (48 to 49 atoms): 387 to 2,647 s each on 32 vCPUs (AMD EPYC).", "r²SCAN+rVV10 single points of a cluster lifted off its slab, with the search for lower states, in the DFT code, 2 runs (2 atoms): 81 to 126 s each on 8 vCPUs (AMD EPYC 9755).", "PBEsol points that relax a cluster, with the search for lower states (first steps chosen on PET-OMat-S v1.0.0, corrected to them), in the DFT code (49 atoms): 1,029 s on 16 vCPUs (AMD EPYC).", "rev-vdW-DF2 points that relax a cluster, with the search for lower states (first steps chosen on PET-OMat-S v1.0.0, corrected to them), in the DFT code (49 atoms): 701 s on 16 vCPUs (AMD EPYC 9755).", "r²SCAN+rVV10 relaxation of a clean slab (47 atoms): 125 s on 16 vCPUs (AMD EPYC).", "test of whether clusters break a slab's bonds, on the learned potential PET-MAD-S v1.6.0 (51 atoms): 131 s on 4 vCPUs (AMD EPYC).", "test of whether clusters break a slab's bonds, on the learned potential PET-OMat-S v1.0.0 (51 atoms): 90 s on 4 vCPUs (AMD EPYC).", "drawing of a cluster's random starts, 14 runs (48 to 53 atoms): 1 to 3 s each on 4 vCPUs (AMD EPYC, Intel Xeon).", "r²SCAN+rVV10 points that relax a cluster, in the DFT code (48 atoms): 189 s on 8 vCPUs (Intel Xeon).", "r²SCAN+rVV10 points that relax a cluster, with the search for lower states, in the DFT code (48 atoms): 343 s on 16 vCPUs (Intel Xeon).", "PBEsol relaxation of a clean slab, 2 runs (47 atoms): 14 to 40 s each on 16 vCPUs (AMD EPYC).", "rev-vdW-DF2 relaxation of a clean slab, 2 runs (47 atoms): 23 to 50 s each on 16 vCPUs (AMD EPYC).", "r²SCAN+rVV10 single point of a clean slab, with the search for lower states, in the DFT code (47 atoms): 124 s on 16 vCPUs (AMD EPYC).", "r²SCAN+rVV10 states of a free atom in the DFT code (1 atoms): 49 s on 8 vCPUs (AMD EPYC).", "r²SCAN+rVV10 relaxation of a bulk metal in the DFT code (1 atoms): 12 s on 8 vCPUs (AMD EPYC).", "r²SCAN+rVV10 single point of a clean slab, for its band edges, in the DFT code (47 atoms): 10 s on one H200.", "PBEsol single point of a clean slab, with the search for lower states, in the DFT code (47 atoms): 35 s on 16 vCPUs (AMD EPYC).", "PBEsol states of a free atom in the DFT code (1 atoms): 16 s on 8 vCPUs (AMD EPYC).", "PBEsol relaxation of a bulk metal in the DFT code (1 atoms): 8 s on 8 vCPUs (AMD EPYC).", "rev-vdW-DF2 single point of a clean slab, with the search for lower states, in the DFT code (47 atoms): 39 s on 16 vCPUs (AMD EPYC).", "rev-vdW-DF2 states of a free atom in the DFT code (1 atoms): 31 s on 8 vCPUs (AMD EPYC).", "rev-vdW-DF2 relaxation of a bulk metal in the DFT code (1 atoms): 11 s on 8 vCPUs (AMD EPYC).", "HSE06+D3(BJ) single point of a clean slab, with the search for lower states, in the DFT code (47 atoms): 30 s on one H100.", "HSE06+D3(BJ) states of a free atom in the DFT code (1 atoms): 51 s on 8 vCPUs (AMD EPYC).", "HSE06+D3(BJ) single point of a clean slab, for its band edges, in the DFT code (47 atoms): 10 s on one H100."]}